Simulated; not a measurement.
{"material": "amorphous Si₂₀Se₅₂S₂₈", "family": "chalcogenide glasses", "design": {"Ge": 0, "As": 0, "Sb": 0, "Si": 20, "Ga": 0, "chalcogens": {"Se": 65, "S": 35}}, "nominal_atomic_percent": {"Si": 20, "Se": 52.0, "S": 28.0}, "method": "One small cell of this glass, which a learned potential quenched from the melt. r²SCAN-D3 in the DFT code relaxed the atoms without spin, in a cell whose volume the potential had set, and HSE06 was run on the result. A gap lies between a cell's highest filled and lowest empty levels at Γ. The gap without tail states leaves about four orbitals per hundred atoms out of each band. The formation energy is from the elements' crystals, with no correction. The quench is many orders of magnitude faster than any real melt's, and the glass has no hydrogen or pores, so a deposited film may be denser or lighter. This composition may crystallise or unmix when it is really melted. In tests r²SCAN-D3 lowered the potential's resting cells by 20 to 75 meV/atom, so the potential's structures are approximate.", "check_against_measurements": "None of these values has been checked against measurements.", "atoms_in_the_cell": {"S": 22, "Se": 41, "Si": 16}, "shows_crystalline_order": false, "formation_energy_ev_per_atom": -0.284, "r2scan_gap_ev": 1.368, "r2scan_gap_without_tail_states_ev": 2.082, "hse06_gap_ev": 2.053, "hse06_gap_without_tail_states_ev": 2.761, "relaxation": {"converged": false, "steps": 81, "energy_change_ev": -4.692, "largest_force_left_ev_per_angstrom": 0.33}, "structure_from_the_learned_potential": {"cubic_cell_side_angstrom": 13.623, "positions_angstrom": {"S": [[2.428, 12.44, 3.951], [2.217, 8.9, 4.179], [9.218, 7.172, 6.257], [11.921, 3.5, 13.599], [9.307, 11.303, 5.406], [8.891, 8.929, 12.056], [9.035, 12.356, 7.167], [13.003, 13.567, 4.223], [8.337, 12.064, 10.257], [4.127, 13.101, 1.082], [8.206, 12.019, 13.622], [11.582, 11.176, 12.863], [0.367, 1.616, 3.506], [1.625, 8.86, 10.051], [0.122, 0.618, 12.916], [3.355, 5.633, 5.203], [7.171, 9.389, 8.095], [1.469, 11.143, 12.615], [0.661, 6.202, 2.752], [0.875, 10.474, 6.916], [7.689, 2.525, 7.411], [6.611, 7.28, 0.475]], "Se": [[13.424, 1.459, 7.437], [3.408, 1.481, 1.676], [11.328, 4.348, 11.624], [3.256, 8.429, 1.087], [12.101, 5.217, 5.347], [13.408, 12.151, 9.881], [10.756, 4.579, 3.547], [7.17, 1.302, 2.039], [1.498, 5.726, 12.831], [10.316, 0.741, 11.608], [10.877, 0.324, 1.397], [6.738, 4.262, 4.493], [10.491, 5.534, 7.067], [5.716, 10.062, 11.777], [0.596, 7.138, 7.024], [8.067, 3.419, 1.578], [5.619, 7.86, 4.062], [10.484, 9.398, 8.799], [3.597, 11.812, 9.607], [8.17, 0.796, 4.097], [3.38, 2.075, 5.39], [5.757, 1.771, 10.341], [11.809, 0.7, 5.892], [7.624, 12.115, 4.191], [10.573, 6.58, 2.295], [4.42, 12.086, 3.007], [6.126, 1.787, 12.667], [6.401, 4.238, 6.855], [3.748, 6.084, 12.035], [4.334, 0.307, 6.662], [4.037, 8.582, 7.383], [7.799, 2.706, 9.619], [8.585, 6.178, 9.545], [13.186, 8.642, 0.688], [12.236, 9.031, 4.349], [4.407, 4.837, 1.799], [13.17, 3.688, 10.317], [2.584, 13.368, 8.1], [6.419, 6.511, 10.602], [12.008, 3.084, 8.391], [7.814, 3.402, 12.853]], "Si": [[13.326, 12.263, 12.163], [11.771, 1.413, 13.231], [1.321, 7.21, 0.951], [3.678, 7.748, 5.258], [2.395, 0.923, 3.667], [4.567, 6.688, 0.455], [10.168, 12.763, 13.221], [1.641, 10.979, 10.493], [8.713, 10.786, 8.589], [12.637, 7.56, 2.614], [0.551, 8.856, 5.526], [7.87, 10.795, 11.899], [1.824, 8.843, 7.941], [6.888, 8.136, 12.146], [8.801, 8.003, 8.188], [5.031, 5.665, 3.847]]}}, "structure_relaxed_by_dft": {"cubic_cell_side_angstrom": 13.623, "positions_angstrom": {"S": [[1.777, 12.445, 4.202], [2.272, 8.808, 3.953], [8.968, 6.952, 6.079], [12.498, 3.539, 13.259], [9.163, 11.556, 5.252], [9.148, 8.801, 12.011], [9.497, 12.329, 7.13], [12.563, 0.421, 6.1], [8.847, 11.886, 10.189], [2.612, 13.378, 1.189], [8.636, 12.046, 13.546], [11.934, 11.198, 12.877], [13.11, 1.448, 4.372], [1.378, 8.651, 9.772], [0.53, 0.547, 12.524], [3.253, 5.551, 5.011], [7.543, 9.396, 7.968], [1.679, 10.997, 12.213], [0.779, 5.887, 2.351], [0.638, 10.254, 6.63], [4.998, 3.717, 8.201], [6.89, 7.107, 0.328]], "Se": [[13.372, 2.171, 9.225], [2.073, 1.751, 2.052], [11.312, 4.318, 11.477], [3.464, 8.118, 0.802], [11.854, 5.009, 5.159], [13.328, 12.027, 9.644], [11.232, 4.3, 3.033], [6.135, 1.148, 2.564], [1.993, 5.103, 12.771], [10.802, 0.702, 11.403], [11.324, 0.481, 1.239], [6.579, 4.1, 4.87], [9.966, 4.997, 6.52], [6.048, 10.193, 11.992], [0.533, 6.924, 6.625], [7.968, 2.646, 2.155], [5.663, 7.732, 4.077], [10.899, 9.167, 8.456], [3.389, 11.505, 8.992], [6.636, 0.516, 4.745], [2.9, 2.058, 5.685], [7.92, 2.763, 10.077], [11.696, 1.775, 7.573], [6.997, 11.81, 4.918], [10.764, 6.246, 1.784], [3.588, 12.439, 2.895], [7.51, 3.805, 12.169], [6.443, 4.912, 7.093], [4.19, 5.546, 11.951], [4.075, 0.307, 6.66], [3.872, 8.411, 7.25], [6.04, 1.904, 8.993], [8.761, 6.273, 9.631], [13.491, 8.285, 0.172], [12.319, 8.77, 3.814], [4.793, 4.642, 1.808], [12.652, 5.723, 10.33], [2.462, 13.612, 8.412], [6.561, 6.807, 10.309], [0.548, 4.286, 9.007], [8.716, 2.264, 0.026]], "Si": [[13.565, 12.198, 11.912], [12.268, 1.439, 12.993], [1.589, 6.843, 0.59], [3.637, 7.649, 5.116], [1.558, 0.941, 4.168], [4.875, 6.392, 0.35], [10.576, 12.821, 13.132], [1.554, 10.762, 10.095], [9.187, 10.659, 8.455], [12.799, 7.268, 2.094], [0.512, 8.694, 5.154], [8.257, 10.736, 11.888], [1.635, 8.647, 7.654], [7.109, 8.167, 12.103], [9.058, 7.881, 8.001], [5.078, 5.526, 3.908]]}}, "run_times": ["a learned potential's quench at 0.5 K/ps in LAMMPS, 4 melts to a run, 4 runs (400 atoms): 5,448 to 5,831 s each on 4 vCPUs (AMD EPYC).", "a learned potential's quench of 6 small cells in LAMMPS (79 atoms): 218 s on 4 vCPUs (AMD EPYC).", "r²SCAN-D3 relaxation, 6 runs (79 to 81 atoms): 152 to 1,314 s each on 16 vCPUs (AMD EPYC, Intel Xeon).", "r²SCAN-D3 single point, 6 runs (79 to 81 atoms): 7 to 18 s each on 16 vCPUs (AMD EPYC, Intel Xeon).", "HSE06 single point, 6 runs (79 to 81 atoms): 20 to 51 s each on 16 vCPUs (AMD EPYC, Intel Xeon)."]}